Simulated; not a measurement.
{"formula": "Na4Zr5O12", "space_group": "P-3m1", "property": "band gap", "method": {"name": "HSE06, without phonons or spin–orbit coupling, but for the values that name the coupling", "program": "dft", "known_error": "In our tests on 150 semiconductors to which it gave 1 to 4 eV, HSE06 missed the measured gap by 0.3 eV on average, and was up to about 1 eV too narrow in ionic ones."}, "values": {"band_gap_eV": 4.0, "gap_type": "direct", "valence_top_at": "Γ", "conduction_bottom_at": "Γ", "least_direct_gap_eV": 4.0, "band_gap_with_spin_orbit_eV": 4.0}, "structure": {"cell": {"a": 5.751, "c": 10.46}, "sites": [["Na", "2c", 0, 0, 0.2895], ["Na", "2d", "1/3", "2/3", 0.0817], ["Zr", "1a", 0, 0, 0], ["Zr", "2d", "1/3", "2/3", 0.4738], ["Zr", "2d", "1/3", "2/3", 0.7782], ["O", "6i", 0.165, 0.835, 0.8783], ["O", "6i", 0.4899, 0.5101, 0.6232]], "relaxed_in": "r²SCAN", "starting_structure": "a guess, made by putting other elements into another crystal's structure, and relaxing or resizing it with learned potentials"}, "ground_state": {"method": "r²SCAN", "program": "dft", "energy_above_hull_meV_per_atom": 91, "band_gap_eV": 3.04, "magnetic_order": "none"}, "notes_on_the_results": {"notes": ["Spin–orbit coupling doesn't change the gap in r²SCAN on this structure, and so is taken not to change HSE06's."]}, "run_times": {"this_property": ["HSE06 single point with band energies (21 atoms, 36 k-points, bands at 2 k-points): 26 s on 16 vCPUs (Intel Xeon).", "r²SCAN+SOC single point with band energies (21 atoms, 36 k-points, with a search for the band edges over many further k-points): 11 s on 16 vCPUs (AMD EPYC).", "Together these used 9.9 vCPU-minutes.", "Of these, the runs added for a study of the band edges with spin–orbit coupling (methods run: r²SCAN+SOC) used 2.9 vCPU-minutes.", "A calculation may also rest on runs that weren't added for it."]}}